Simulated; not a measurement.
{"property": "nucleation of a metal on a surface: a small cluster, flat against heaped", "metal": "Rh", "atoms": 5, "substrate": "TiN(111), with a full layer of NH in the places of the next N", "series": ["Rh clusters on TiN(111), with a full layer of NH in the places of the next N, by the number of atoms", "Clusters of 5 atoms on TiN(111), with a full layer of NH in the places of the next N, by the metal", "Clusters of 5 Rh atoms, by the substrate"], "slab": "The slab was cut from the bulk crystal, with 7 atomic layers, of which 4 are Ti. The lowest 3 are held at the bulk's places. A held layer of O covers its back. Its cell has 120 atoms. The full, ordered layer is an idealised ending.", "method": "Plane-wave PAW DFT, with a dipole correction, a 3×3 k-mesh and 0.15 eV of Gaussian smearing, from which the energies are extrapolated to none. r²SCAN+rVV10 (cutoff 570 eV) chose the structures. RPBE (510 eV) and PBEsol (510 eV) relaxed those again wherever they give a value, with no wider search. All are on r²SCAN+rVV10's lattice. In the DFT code each final energy had a search for lower electronic states with collinear spins, which doesn't try every magnetic order. There is no spin–orbit, zero-point or thermal term, and no vibrations were calculated. The free atom is in each method's lowest state, which needn't be the real atom's.", "search": "The learned potentials PET-MAD-S v1.6.0 and PET-OMat-S v1.0.0 (with D3) and a third one relaxed 550 random, grown and altered starts, some of them as deep as the lone adatom, and any that split or came within 4.3 Å of its periodic image was dropped. r²SCAN+rVV10 at 450 eV on a 2×2 k-mesh shifted off Γ began to relax 28 of their low structures, and went on with 11, of which 6 had the full settings. A potential also chose some of the relaxations' steps, but every structure here ends on DFT's own forces (at most 0.06 eV/Å, or 0.08 in the other relaxed methods).", "definitions": "A cluster is heaped if an atom sits on top of others, or stands over 1.2 Å above one and clearly further from the slab, so an upright one counts. Any other is called flat, and can be tilted, puckered or even three-dimensional. Either may be a saddle. One under which a bond of the slab has parted counts apart, as reacted. Reactions, alloying and defects weren't searched for. But for their difference, the energies are of the lower of flat and heaped, and a positive binding is a gain.", "known_errors": "This method missed our own marks against measurements. In r²SCAN+rVV10, dimers' binding on metals had a median error of 47% (0.09 eV; always guessing the measured median gives 34%), too strong in 6 of 14, with the right sign in 10 of 11 changes over 0.1 eV. Lone atoms' binding, nearly all on metals, had a median error of 26% (0.53 eV; always guessing the measured median gives 15%), too strong in 21 of 26, with the right sign in 48 of 62 changes over 0.1 eV. Whether the flat cluster of six is the lower gave the observed wetting in 50 of 59 pairs, and wrongly said 'wets' in 9 and 'does not wet' in 0, while guessing that metals alone are wetted gets 50. No nitride, silica or passivated face was among these. A search of twice the effort from another seed, on 25 random pairs of this sort, ended over 0.1 eV lower for 8 of 129 structures and as much higher for 1 (by at most 1.2 eV, or 11% of that one's binding against free atoms). It found 6 forms that the first hadn't, and missed 3. With a denser mesh (and a metal one layer thicker) or a wider sheet, the binding per atom of 12 clusters of four against free atoms moved by at most 0.09 eV (2%). Heaped less flat moved by at most 0.11 eV (10% of its mean size), but for one case whose new search missed the lowest heap, by 2.0 eV.", "doubts": ["Some of these results are doubtful; see the notes after them."], "energies_eV": {"heaped less flat, for the whole cluster (positive if flat is lower)": {"r²SCAN+rVV10": -2.27, "RPBE": -1.52, "PBEsol": -2.83}, "binding per atom, against lone adatoms": {"r²SCAN+rVV10": 0.96, "RPBE": 1.13, "PBEsol": 0.45}, "binding of the last atom, against a lone adatom": {"r²SCAN+rVV10": 1.62, "RPBE": 1.52, "PBEsol": 1.09}, "energy per atom over the bulk metal": {"r²SCAN+rVV10": 2.55, "RPBE": 2.19, "PBEsol": 2.58}, "binding per atom, against free atoms": {"r²SCAN+rVV10": 3.24, "RPBE": 2.8, "PBEsol": 4.09}, "binding against two clusters, of 3 and 2 atoms": {"r²SCAN+rVV10": 3.13, "RPBE": 3.49}}, "agreement_on_the_sign": {"heaped less flat, for the whole cluster (positive if flat is lower)": "all 3 methods agree", "binding per atom, against lone adatoms": "all 3 methods agree"}, "reacted_over_the_lowest_intact_in_r²SCAN+rVV10_eV": -2.18, "structures_in_r²SCAN+rVV10": {"surface_cell_ang": [[10.35, 0.0], [-5.17, 8.96]], "flat": {"shape": "planar", "raised_atoms": 0, "distances_between_neighbours_ang": [2.33, 2.33, 2.35, 2.43, 2.43, 2.46], "each_atom's_nearest_in_the_slab_ang": ["H 2.19", "H 2.28", "H 2.13", "H 2.42, H 2.52", "H 2.18, H 2.41"], "heights_over_the_clean_slab's_highest_atom_but_H_ang": [3.15, 3.04, 3.12, 3.03, 2.73], "largest_move_of_a_slab_atom_but_H_ang": 0.05, "bader_charge_e": -0.3, "atoms'_Hirshfeld_moments_muB": [1.3, 1.0, 1.2, 1.0, 1.5], "moment_of_the_cell_muB": 6.2, "work_function_eV": 4.3, "binding_within_the_cluster_lifted_off_and_frozen_eV": 11.87, "binding_of_that_frozen_cluster_to_the_slab_eV": 2.06, "distance_to_its_periodic_image_ang": 6.0, "atoms_from_its_middle_ang": ["Rh 1.78 -1.23 0.13", "Rh -0.55 -1.19 0.03", "Rh 1.85 1.12 0.11", "Rh -0.47 1.24 0.01", "Rh -2.61 0.06 -0.28"], "nearest_slab_atoms_ang": ["H 2.19 1.18 -1.99", "H -2.66 1.40 -1.99", "H 2.19 -1.52 -2.00", "H -0.24 -0.23 -2.02", "H -2.69 -1.63 -1.99", "H -0.24 2.54 -2.01", "H -0.22 -2.98 -2.01", "N -2.81 1.30 -3.02", "N 2.34 1.29 -3.03", "N 2.34 -1.67 -3.03", "N -2.81 -1.69 -3.02", "N -0.23 -0.19 -3.06", "H -5.46 -0.19 -1.99"]}, "heaped": {"shape": "three-dimensional", "raised_atoms": 3, "distances_between_neighbours_ang": [2.35, 2.36, 2.45, 2.46, 2.52, 2.57, 2.57, 2.58, 3.29], "each_atom's_nearest_in_the_slab_ang": ["H 3.15", "H 2.83", "H 2.91, H 2.93, H 3.16", "N 2.08, N 2.12, N 2.18, H 2.32, H 2.36", "N 2.15, H 2.26"], "heights_over_the_clean_slab's_highest_atom_but_H_ang": [3.82, 3.44, 3.15, 1.17, 2.01], "largest_move_of_a_slab_atom_but_H_ang": 0.16, "bader_charge_e": 0.24, "atoms'_Hirshfeld_moments_muB": [1.5, 1.2, 1.1, 0.0, 0.8], "moment_of_the_cell_muB": 4.6, "work_function_eV": 3.71, "binding_within_the_cluster_lifted_off_and_frozen_eV": 13.01, "binding_of_that_frozen_cluster_to_the_slab_eV": 3.19, "distance_to_its_periodic_image_ang": 7.6, "atoms_from_its_middle_ang": ["Rh 0.34 1.21 1.10", "Rh -0.93 -0.98 0.72", "Rh 1.60 -0.67 0.43", "Rh 0.15 -0.73 -1.55", "Rh -1.16 1.16 -0.71"], "nearest_slab_atoms_ang": ["N 1.14 0.70 -2.69", "N -1.62 -0.91 -2.69", "N -1.58 2.16 -2.56", "N 1.05 -2.39 -2.63", "H -1.71 2.97 -1.94", "H 1.46 1.17 -1.84", "H -2.18 -1.01 -1.83", "H 1.31 -2.90 -1.79", "Ti -0.69 0.67 -3.66", "Ti 1.92 -0.85 -3.75", "Ti -0.69 -2.37 -3.76", "H 3.60 -0.83 -1.68", "H -4.12 0.61 -1.71"]}, "reacted": {"shape": "planar", "distances_between_neighbours_ang": [2.68, 2.68, 2.71, 2.71, 2.86, 2.93, 2.93], "each_atom's_nearest_in_the_slab_ang": ["H 1.78, N 1.97, N 2.05, N 2.10", "N 1.97, N 2.03, N 2.03", "H 1.78, N 1.97, N 2.05, N 2.10", "N 2.01, N 2.01, N 2.07", "N 2.01, N 2.01, N 2.07"], "heights_over_the_clean_slab's_highest_atom_but_H_ang": [1.0, 0.89, 1.0, 0.78, 0.78], "slab_bonds_parted": {"H–N": 1, "N–Ti": 2}, "largest_move_of_a_slab_atom_but_H_ang": 0.89, "bader_charge_e": 1.44, "atoms'_Hirshfeld_moments_muB": [0.4, 0.2, 0.4, 0.0, 0.0], "moment_of_the_cell_muB": 1.5, "work_function_eV": 3.5, "distance_to_its_periodic_image_ang": 5.6, "atoms_from_its_middle_ang": ["Rh -1.45 1.43 0.11", "Rh 1.10 0.00 0.00", "Rh -1.45 -1.43 0.11", "Rh 0.90 2.70 -0.11", "Rh 0.90 -2.70 -0.11"], "nearest_slab_atoms_ang": ["H -1.86 0.00 1.08", "N -0.62 0.00 -0.96", "N 2.48 -1.46 -0.24", "N 2.48 1.46 -0.24", "N -0.98 3.37 -0.34", "N -0.98 -3.37 -0.35", "N 1.81 -4.44 -0.76", "N 1.81 4.44 -0.76", "N -3.36 1.52 -0.76", "N -3.36 -1.52 -0.76", "H -3.93 1.46 0.08", "H -3.93 -1.46 0.08", "H 1.93 4.95 0.11", "H 1.93 -4.95 0.11", "Ti 0.13 1.45 -2.15", "Ti 0.13 -1.45 -2.15", "Ti 2.85 0.00 -1.85", "Ti 2.77 -2.90 -1.87", "Ti 2.77 2.90 -1.87", "H -1.33 -4.02 0.36", "H -1.33 4.02 0.36", "H 3.21 1.49 0.47", "H 3.21 -1.49 0.47", "Ti 0.10 -4.44 -1.93", "Ti 0.10 4.44 -1.93", "Ti -2.48 0.00 -1.94", "Ti -2.44 3.03 -1.95", "Ti -2.44 -3.03 -1.95", "N 1.02 -2.98 -3.20", "N 1.02 2.98 -3.20", "N 1.02 0.00 -3.23", "N -1.59 -1.51 -3.19", "N -1.59 1.51 -3.19"]}}, "lone_adatom": {"binding_against_the_free_atom_eV": {"r²SCAN+rVV10": 2.28, "RPBE": 1.67, "PBEsol": 3.64}, "in_r²SCAN+rVV10": {"each_atom's_nearest_in_the_slab_ang": ["N 2.02, N 2.02, N 2.02"], "heights_over_the_clean_slab's_highest_atom_but_H_ang": [0.83], "largest_move_of_a_slab_atom_but_H_ang": 0.22, "bader_charge_e": 0.16, "atoms'_Hirshfeld_moments_muB": [0.2], "moment_of_the_cell_muB": 0.2, "work_function_eV": 2.7}}, "free_atom's_unpaired_electrons": {"r²SCAN+rVV10": 3.0, "RPBE": 3.0, "PBEsol": 3.0}, "bulk_metal_cohesive_energy_eV": {"r²SCAN+rVV10": 5.79, "RPBE": 4.99, "PBEsol": 6.67}, "clean_slab_in_r²SCAN+rVV10": {"work_function_eV": 2.51}, "other_runs": "Those of the lone adatom, the clean slab and the other references are in this pair's record of two atoms, and each smaller cluster's in its own.", "notes_on_the_results": {"doubts": ["With 4 atoms a structure that is over 1 eV lower counts as reacted only because it stretches a bond by under 0.3 Å past our limit. So energies that use that size rest on that limit, and can jump between sizes or metals.", "The flat cluster rests on top of the surface's caps, 1.6 Å higher than the foot of the heaped one, which reaches between them, so heaped less flat isn't a preference of shape. Starts at the lone adatom's depth left no lower intact flat one, though a flat one between them may have been missed.", "With 1, 2, 3, 4 and 5 Rh a reacted structure lies lower in r²SCAN+rVV10, so the intact ones that the energies use are only metastable.", "The program questioned the state or energy of the flat cluster in PBEsol (unconfirmed_state)."]}, "run_times": ["relaxations with a learned potential, and not DFT, 5 runs (125 atoms): 2 to 34 s each on one shared H100.", "search for a cluster's structures on the learned potential PET-MAD-S v1.6.0 (125 atoms): 853 s on 8 vCPUs (AMD EPYC).", "search for a cluster's structures on the learned potential PET-OMat-S v1.0.0 (125 atoms): 1,075 s on 8 vCPUs (AMD EPYC).", "r²SCAN+rVV10 points of a first look at a cluster, in the DFT code, 9 runs (125 atoms): 137 to 595 s each on 16 vCPUs (AMD EPYC, Intel Xeon).", "r²SCAN+rVV10 points of a first look at a cluster (first steps chosen on PET-MAD-S v1.6.0, corrected to them), in the DFT code, 12 runs (125 atoms): 128 to 543 s each on 16 vCPUs (AMD EPYC, Intel Xeon).", "r²SCAN+rVV10 points of a first look at a cluster (first steps chosen on PET-OMat-S v1.0.0, corrected to them), in the DFT code, 7 runs (125 atoms): 120 to 532 s each on 16 vCPUs (AMD EPYC, Intel Xeon).", "r²SCAN+rVV10 points that relax a cluster (first steps chosen on PET-MAD-S v1.6.0, corrected to them), in the DFT code, 3 runs (125 atoms): 105 to 2,314 s each on 16 vCPUs (Intel Xeon).", "r²SCAN+rVV10 points that relax a cluster, in the DFT code, 2 runs (125 atoms): 265 to 347 s each on 16 vCPUs (AMD EPYC).", "r²SCAN+rVV10 points that relax a cluster (first steps chosen on PET-OMat-S v1.0.0, corrected to them), in the DFT code (125 atoms): 249 s on 16 vCPUs (Intel Xeon).", "r²SCAN+rVV10 points that relax a cluster, with the search for lower states, in the DFT code, 4 runs (125 atoms): 1,017 to 1,942 s each on 32 vCPUs (AMD EPYC, Intel Xeon).", "r²SCAN+rVV10 points that relax a cluster, with the search for lower states (first steps chosen on PET-MAD-S v1.6.0, corrected to them), in the DFT code (125 atoms): 530 s on 32 vCPUs (AMD EPYC).", "search for a cluster's structures at the lone adatom's depth, on the learned potential PET-MAD-S v1.6.0 (125 atoms): 270 s on 16 vCPUs (AMD EPYC).", "search for a cluster's structures at the lone adatom's depth, on the learned potential PET-OMat-S v1.0.0 (125 atoms): 256 s on 16 vCPUs (AMD EPYC).", "r²SCAN+rVV10 points that relax a cluster, with the search for lower states (first steps chosen on PET-OMat-S v1.0.0, corrected to them), in the DFT code (125 atoms): 921 s on 32 vCPUs (AMD EPYC).", "RPBE points that relax a cluster, with the search for lower states, in the DFT code, 2 runs (125 atoms): 579 to 1,010 s each on 32 vCPUs (AMD EPYC, Intel Xeon).", "PBEsol points that relax a cluster, with the search for lower states, in the DFT code, 2 runs (125 atoms): 546 to 852 s each on 32 vCPUs (AMD EPYC, Intel Xeon).", "r²SCAN+rVV10 single points of a cluster lifted off its slab, with the search for lower states, in the DFT code, 2 runs (5 atoms): 369 to 391 s each on 8 vCPUs (AMD EPYC, Intel Xeon)."]}